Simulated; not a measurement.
{"formula": "IrPt3Sb8", "space_group": "R-3", "property": "orbital make-up of the electronic states", "method": {"name": "r²SCAN, with Löwdin's projections of the states", "program": "our DFT code", "known_error": "In our tests on 61 crystals, our DFT code and VASP agreed within 0.05 eV on a centre and 1 point on a share nine times in ten, but another choice of orbitals often changes a share by 10 to 60% of itself, and typically moves a centre by 0.1 eV, or by 0.3 for an early metal's d and 0.7 for a metal's p."}, "notes": ["Our DFT code projects the states on free atoms' orbitals, made orthogonal by Löwdin's method, and our own script averages over energy, so counts and shares are approximate.", "A shell's centre is the mean energy of the middle 80% of its filled states, over all its element's atoms, and its marks are the means around their 10% and 90% points. Its count includes its share of the bonds, so a formally empty shell has one too.", "Energies are from the Fermi level, and states are counted down to −12 eV, or −17 for Sb 5s and Sb 5p. A shell may have gaps between its marks, so its centre is a mean and needn't be a level. Weight in a distant band can pull a mark far out, and the centre too.", "Densities of states are of both spins, and are converged to about 5%, except beside narrow peaks and in dips. Those at the Fermi level are averaged over about 0.1 eV, so beside a steep edge they take in its tail.", "The rest of the states lies in shells that aren't named, such as most elements' outer s, or in no orbital, as between the atoms. Most metals' empty p shells aren't projected on, so their neighbours' counts and shares take in part of that weight.", "These states are calculated without spin–orbit coupling, which would split Ir 5d, Pt 5d and Sb 5p."], "values": {"filled_shells": {"Ir 5d": {"electrons_per_atom": 8.2, "centre_eV": -2.62, "lower_mark_eV": -5.0, "upper_mark_eV": -1.1}, "Pt 5d": {"electrons_per_atom": 9.0, "centre_eV": -3.68, "lower_mark_eV": -5.5, "upper_mark_eV": -2.2}, "Sb 5s": {"electrons_per_atom": 1.7, "centre_eV": -9.21, "lower_mark_eV": -11.4, "upper_mark_eV": -3.8}, "Sb 5p": {"electrons_per_atom": 3.2, "centre_eV": -3.14, "lower_mark_eV": -6.9, "upper_mark_eV": -0.5}}, "states_at_the_fermi_level_per_eV_per_atom": 0.3, "mean_states_per_eV_per_atom_in_ranges_from_the_fermi_level": {"−1.5 to 0 eV": 0.65, "−0.3 to 0 eV": 0.46, "0 to 0.3 eV": 0.26, "0 to 1.5 eV": 0.2}, "shares_at_the_fermi_level_percent": {"Sb 5p": 77, "Ir 5d": 6, "Pt 5d": 4, "Sb 5s": 4, "the rest": 8}, "states_at_the_fermi_level_per_eV_per_atom_of_its_element": {"Ir 5d": 0.22, "Pt 5d": 0.053, "Sb 5s": 0.016, "Sb 5p": 0.34}}, "structure": {"cell": {"a": 9.166, "c": 11.264}, "sites": [["Ir", "3a", 0, 0, 0], ["Pt", "9e", 0.5, 0, 0], ["Sb", "6c", 0, 0, 0.3753], ["Sb", "18f", 0.0006, 0.2463, 0.8763]], "relaxed_in": "r²SCAN", "starting_structure": "a guess, made by putting other elements into another crystal's structure, and relaxing or resizing it with learned potentials"}, "ground_state": {"method": "r²SCAN", "program": "our DFT code", "energy_above_hull_meV_per_atom": 20, "magnetic_order": "none"}, "notes_on_the_results": {"notes": ["Within 1.5 eV of the Fermi level the density of states, per eV and atom and averaged over about 0.1 eV, is highest (0.94) at −1.40 eV. It stays above half of that from −1.78 to −0.93 eV, which reaches beyond those 1.5 eV. Within 1.5 eV of the Fermi level it is lowest (0.008) at +0.50 eV."]}, "run_times": {"this_property": ["Our DFT code, r²SCAN single point with density of states (12 atoms, 6×6×6 k-mesh, 10×10×10 k-mesh for the density of states): 33 s on 16 vCPUs (AMD EPYC)."]}}